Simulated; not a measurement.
{"series": "The size of Sn on a site of Zn in crystals with a gap, at the charge 0", "what_changes": "the host", "about": "These values are gathered from the members' own records, and the series may have further members that aren't given here. A pair of members is compared in the methods that have both. The methods disagree on it if two put it in opposite orders, each by more than any stated margin, and it's otherwise too close to tell if one is within that margin. Signs are counted likewise. A percentage is null where the mean size is within the margin. Agreement between methods doesn't show that they're right.", "quantities": [{"quantity": "the relaxation volume, in Å³", "methods_and_checks": ["Plane-wave PAW DFT, from supercells' stresses, with each method on its own lattice. Against measurements, and as a share of their mean size, HSE06 missed the volumes of 12 dopants in Si, Ge, GaAs and diamond by 20% on average, the pressure shifts of 16 levels in Si, Ge, GaAs and InP by 19%, and the traceless dipoles of 6 defects in Si and diamond by 26%, with every clear sign right. Most of those levels' shifts are largely the band's own. No other host was checked, and so no oxide or nitride."], "members": [{"member": "zinc-blende ZnS", "HSE06": 22.2, "DD-r²SCAN": 22.0, "r²SCAN": 22.2}, {"member": "zinc-blende ZnSe", "HSE06": 24.7, "DD-r²SCAN": 24.5, "r²SCAN": 24.7}, {"member": "zinc-blende ZnTe", "HSE06": 28.7, "DD-r²SCAN": 28.7, "r²SCAN": 28.9}], "agreement": {"margin": 0.7, "all methods": {"on_each_member's_sign": {"agree": 3, "disagree": 0}, "on_each_pair's_order": {"agree": 3, "disagree": 0}}, "DD-r²SCAN against HSE06": {"on_each_member's_sign": {"agree": 3, "disagree": 0}, "on_each_pair's_order": {"agree": 3, "disagree": 0}, "mean_difference": -0.133, "mean_absolute_difference_as_percent_of_the_mean_size": 0.5, "mean_absolute_difference_in_changes_between_members_as_percent_of_their_mean_size": 3.1}, "r²SCAN against HSE06": {"on_each_member's_sign": {"agree": 3, "disagree": 0}, "on_each_pair's_order": {"agree": 3, "disagree": 0}, "mean_difference": 0.0667, "mean_absolute_difference_as_percent_of_the_mean_size": 0.3, "mean_absolute_difference_in_changes_between_members_as_percent_of_their_mean_size": 3.1}}}]}